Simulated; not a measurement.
{"material": "Pna2₁ ZnSiN₂(100) on Pnma Ca₂Sn(101)", "family": "junctions of semiconductors and insulators", "design": {"substrate": "Ca2Sn", "film": "ZnSiN2", "fit": 1}, "method": "One abrupt interface between two stoichiometric slabs in vacuum, at 0 K, with the film strained to the substrate. Indices are on the axes of each space group's standard setting. Each crystal was relaxed beforehand in r²SCAN+rVV10 in VASP. The learned potential PET-MAD ranked its faces and endings, and with D3 chose the arrangement, and but for magnetic metals and some other magnets set the film's thinning and inner displacements and each slab's far face, which DFT holds as they are. r²SCAN+rVV10 in our DFT code (PAW, 480 eV, dipole correction) relaxed up to 6 Å on each side of the interface, and the same atoms of each slab alone, for up to three pairs of endings. The values are those of the pair with the highest work of separation less the cost of its two cuts, which is the potential's less what the bare slabs gain in DFT. Band edges are those of the unstrained bulk crystals in HSE06, plus any spin–orbit shift from r²SCAN in VASP, lined up by the atoms' potentials in each slab's middle, and followed to the interface along any field there.", "check_against_measurements": {"summary": "The valence offsets were compared with published measurements on 103 pairs, whatever face was measured, and the conduction offsets on 40, many of them derived from measured gaps. They were 0.91 and 0.93 eV off (root mean square). Half of the valence offsets were within 0.38 eV, but 19 missed by over 1 eV, and the worst by 3.9 eV. Sorted afterwards, those with a face that is said to be made neutral by a partly filled plane, or with a warning of a field, did no better than predicting no change, and those with a gap of over 6 eV were about 1.2 eV off. The work and the dipole are unchecked. About a fifth of the library was added after this comparison: most of its magnets, ordered alloys and semimetals, every crystal of over 24 atoms, and those with Pr, Nd or a noble gas.", "properties": {"valence offset": {"bar": "missed, with a mean error in a change of 0.92 eV, against a bar of 0.35 and 1.76 for predicting no change", "least_change_taken_as_resolved": "0.95 eV"}, "conduction offset": {"bar": "missed, with a mean error in a change of 0.70 eV, against a bar of 0.35 and 1.42 for predicting no change", "least_change_taken_as_resolved": "0.95 eV"}}}, "warnings": ["Nothing tests how far the two crystals would react in time, or whether this interface could be grown. Other faces, endings or oxygen contents can give very different values."], "caution": "Some of these results are doubtful; see the notes after them.", "substrate": {"formula": "Ca2Sn", "space_group": "Pnma", "lattice_lengths_A": [7.907, 5.04, 9.531], "face": "(101)", "cells_in_the_ending": 1, "outer_planes_before_relaxing": "CaSn, Ca at 0.4 Å, Ca at 0.8 Å, Sn at 1.3 Å", "on_the_relaxed_bare_face": "each element's outermost atom lies at a depth of 0.0 Å for Ca and 0.1 Å for Sn", "hse06_gap_eV": 0.38, "r2scan_rvv10_gap_without_spin_orbit_coupling_eV": 0.31, "spin_orbit_coupling_included": true, "bare_ionisation_energy_eV": 3.21, "bare_electron_affinity_eV": 2.84}, "film": {"formula": "ZnSiN2", "space_group": "Pna2_1", "lattice_lengths_A": [5.229, 6.244, 5.019], "face": "(100)", "cells_in_the_ending": 1, "outer_planes_before_relaxing": "ZnSiN₂, ZnSiN₂ at 1.0 Å, ZnSiN₂ at 2.8 Å", "on_the_relaxed_bare_face": "each element's outermost atom lies at a depth of 0.0 Å for N, 0.2 Å for Zn and 0.6 Å for Si", "note": "The lattice lengths are the unstrained crystal's, and the bare levels the strained film's.", "hse06_gap_eV": 4.88, "r2scan_rvv10_gap_without_spin_orbit_coupling_eV": 3.86, "spin_orbit_coupling_included": true, "bare_ionisation_energy_eV": 7.15, "bare_electron_affinity_eV": 2.27}, "fit": "2 cells of ZnSiN₂(100) on 1 of Ca₂Sn(101), with [001] along [010], in 62.4 Å² and 160 atoms; the film is strained by +0.4% and −0.8% in the plane and +0.2% along its normal", "values": {"valence_offset_eV": -2.46, "conduction_offset_eV": 2.04, "work_of_separation_J_per_m2": 2.04, "shortest_distance_across_A": 2.29, "interface_dipole_eV": 1.47, "alignment": "straddling (type I), with the lower conduction edge in Ca₂Sn and the higher valence edge in Ca₂Sn"}, "standard_errors": {}, "definitions": {"valence_offset_eV": "The film's valence edge less the substrate's.", "conduction_offset_eV": "The film's conduction edge less the substrate's.", "work_of_separation_J_per_m2": "The energy to part the interface into two relaxed slabs, with the film still strained.", "shortest_distance_across_A": "The shortest distance between an atom of the substrate and one of the film.", "interface_dipole_eV": "How far joining raises the film's levels against the substrate's, from where a common vacuum level puts them."}, "search": ["the learned potential PET-MAD, with D3's dispersion, relaxed 32 placings, and has a work of separation of 2.14 J/m² for this one", "Ca₂Sn ends, before relaxing and in one cell of its face, in CaSn, Ca at 0.4 Å, Ca at 0.8 Å, Sn at 1.3 Å", "ZnSiN₂ ends, before relaxing and in one cell of its face, in ZnSiN₂, ZnSiN₂ at 1.0 Å, ZnSiN₂ at 2.8 Å"], "other_endings": [], "bonding": "shortest distance across 2.29 Å (N–Ca, the film's atom first); contacts within 1.17 times their covalent radii and 0.7 Å of both atoms' shortest: N–Ca 9.6 per nm² at 2.29–2.88 Å, Si–Sn 1.6 per nm² at 2.64 Å, Zn–Ca 3.2 per nm² at 2.82–3.00 Å, Si–Ca 3.2 per nm² at 2.85–2.88 Å, Zn–Sn 3.2 per nm² at 2.92–3.00 Å", "structure": {"cell_A": [[5.04, 0.0, 0.0], [0.0, 12.384, 0.0], [0.0, 0.0, 53.76]], "symbols": "Sn Ca Ca Ca Sn Ca Ca Sn Ca Ca Ca Sn Sn Ca Ca Ca Sn Ca Ca Sn Ca Ca Ca Sn Sn Ca Ca Ca Sn Ca Ca Sn Ca Ca Ca Sn Sn Ca Ca Ca Sn Ca Ca Sn Ca Ca Ca Sn N Zn Si N N Si Zn N N Zn Si N N Si Zn N N Zn Si N N Si Zn N N Zn Si N N Si Zn N N Zn Si N N Si Zn N N Zn Si N N Si Zn N N Zn Si N N Si Zn N N Zn Si N N Si Zn N N Zn Si N N Si Zn N N Zn Si N N Si Zn N N Zn Si N N Si Zn N N Zn Si N N Si Zn N N Zn Si N N Si Zn N N Zn Si N N Si Zn N", "substrate_atoms": 48, "positions_from_the_learned_potential_A": [[1.26, 11.83, 6.6], [3.78, 9.53, 6.51], [1.25, 2.57, 7.05], [3.77, 5.66, 7.08], [1.25, 7.32, 7.64], [3.78, 0.24, 8.12], [1.26, 10.08, 9.17], [3.78, 3.2, 9.27], [1.26, 5.02, 9.89], [3.78, 7.69, 10.32], [1.26, 1.17, 10.59], [3.78, 10.94, 10.86], [1.26, 6.89, 12.44], [3.78, 4.22, 12.56], [1.26, 10.19, 12.84], [3.78, 0.51, 13.24], [1.26, 2.3, 13.77], [3.78, 7.74, 14.1], [1.26, 5.12, 15.15], [3.78, 10.56, 15.48], [1.26, 12.35, 16.01], [3.78, 2.67, 16.41], [1.26, 8.64, 16.69], [3.78, 5.97, 16.81], [1.26, 1.84, 18.52], [3.78, 11.56, 18.65], [1.26, 5.14, 18.92], [3.78, 7.85, 19.32], [1.26, 9.63, 19.85], [3.78, 2.69, 20.18], [1.26, 0.07, 21.23], [3.78, 5.51, 21.56], [1.26, 7.3, 22.1], [3.78, 10.01, 22.5], [1.26, 3.59, 22.77], [3.78, 0.92, 22.89], [1.26, 9.33, 24.46], [3.78, 6.89, 25.04], [1.25, 0.37, 25.07], [3.77, 2.97, 25.28], [1.26, 4.66, 26.05], [3.77, 10.41, 25.86], [1.28, 7.09, 28.18], [3.75, 0.64, 27.43], [1.23, 1.98, 28.75], [3.81, 4.69, 28.25], [1.25, 10.87, 28.56], [3.82, 8.61, 28.26], [3.89, 1.95, 47.25], [0.71, 1.84, 47.02], [0.75, 4.87, 46.69], [4.18, 4.77, 46.94], [1.67, 3.49, 46.47], [3.43, 3.3, 46.4], [3.39, 6.51, 46.41], [1.39, 6.33, 46.12], [3.86, 3.24, 44.64], [0.85, 3.36, 44.45], [0.86, 6.5, 44.42], [4.18, 6.64, 44.36], [1.66, 1.68, 43.78], [3.41, 1.84, 43.71], [3.4, 4.93, 43.65], [1.36, 5.09, 43.52], [3.88, 2.0, 42.03], [0.87, 1.84, 41.9], [0.87, 4.94, 41.84], [4.17, 4.78, 41.75], [1.66, 3.54, 41.16], [3.39, 3.39, 41.08], [3.39, 6.49, 41.01], [1.36, 6.33, 40.89], [3.87, 3.23, 39.41], [0.87, 3.39, 39.28], [0.87, 6.48, 39.22], [4.18, 6.64, 39.13], [1.66, 1.68, 38.54], [3.39, 1.84, 38.46], [3.39, 4.93, 38.39], [1.36, 5.09, 38.27], [3.88, 2.0, 36.79], [0.87, 1.84, 36.66], [0.87, 4.94, 36.6], [4.17, 4.78, 36.51], [1.66, 3.54, 35.92], [3.39, 3.39, 35.84], [3.39, 6.49, 35.77], [1.36, 6.33, 35.65], [3.88, 3.24, 34.15], [0.88, 3.42, 34.03], [0.88, 6.48, 33.96], [4.17, 6.63, 33.89], [1.66, 1.69, 33.35], [3.39, 1.82, 33.26], [3.39, 4.95, 33.13], [1.34, 5.08, 32.98], [3.91, 1.97, 31.6], [0.88, 1.79, 31.51], [0.92, 4.98, 31.25], [4.18, 4.83, 31.1], [1.66, 3.5, 30.63], [3.38, 3.34, 30.72], [3.36, 6.66, 30.48], [1.4, 6.34, 30.34], [3.89, 8.14, 47.25], [0.71, 8.03, 47.02], [0.75, 11.06, 46.69], [4.18, 10.96, 46.94], [1.67, 9.69, 46.47], [3.43, 9.5, 46.4], [3.39, 0.31, 46.41], [1.39, 0.13, 46.12], [3.86, 9.44, 44.64], [0.85, 9.55, 44.45], [0.86, 0.3, 44.42], [4.18, 0.44, 44.36], [1.66, 7.88, 43.78], [3.41, 8.03, 43.71], [3.4, 11.13, 43.65], [1.36, 11.28, 43.52], [3.88, 8.19, 42.03], [0.87, 8.03, 41.9], [0.87, 11.13, 41.84], [4.17, 10.97, 41.75], [1.66, 9.74, 41.16], [3.39, 9.58, 41.08], [3.39, 0.3, 41.01], [1.36, 0.14, 40.89], [3.87, 9.42, 39.41], [0.87, 9.58, 39.28], [0.87, 0.29, 39.22], [4.18, 0.45, 39.13], [1.66, 7.88, 38.54], [3.39, 8.03, 38.46], [3.39, 11.12, 38.39], [1.36, 11.28, 38.27], [3.88, 8.19, 36.79], [0.87, 8.03, 36.66], [0.87, 11.13, 36.6], [4.17, 10.97, 36.51], [1.66, 9.74, 35.92], [3.39, 9.58, 35.84], [3.39, 0.3, 35.77], [1.36, 0.14, 35.65], [3.88, 9.43, 34.17], [0.88, 9.57, 34.03], [0.87, 0.29, 34.0], [4.18, 0.44, 33.91], [1.66, 7.87, 33.29], [3.39, 8.03, 33.25], [3.4, 11.13, 33.14], [1.36, 11.3, 33.07], [3.92, 8.23, 31.61], [0.9, 8.04, 31.31], [0.92, 11.22, 31.38], [4.2, 11.02, 31.22], [1.68, 9.81, 30.72], [3.39, 9.59, 30.67], [3.4, 0.3, 30.34], [1.37, 0.19, 30.4]], "relaxed_positions_A": [[1.26, 11.83, 6.6], [3.78, 9.53, 6.51], [1.25, 2.57, 7.05], [3.77, 5.66, 7.08], [1.25, 7.32, 7.64], [3.78, 0.24, 8.12], [1.26, 10.08, 9.17], [3.78, 3.2, 9.27], [1.26, 5.02, 9.89], [3.78, 7.69, 10.32], [1.26, 1.17, 10.59], [3.78, 10.94, 10.86], [1.26, 6.89, 12.44], [3.78, 4.22, 12.56], [1.26, 10.19, 12.84], [3.78, 0.51, 13.24], [1.26, 2.3, 13.77], [3.78, 7.74, 14.1], [1.26, 5.12, 15.15], [3.78, 10.56, 15.48], [1.26, 12.35, 16.01], [3.78, 2.67, 16.41], [1.26, 8.64, 16.69], [3.78, 5.97, 16.81], [1.26, 1.84, 18.52], [3.78, 11.56, 18.65], [1.26, 5.14, 18.92], [3.78, 7.85, 19.32], [1.26, 9.63, 19.85], [3.78, 2.69, 20.18], [1.26, 0.07, 21.23], [3.78, 5.51, 21.56], [1.26, 7.3, 22.1], [3.78, 10.01, 22.5], [1.26, 3.59, 22.77], [3.78, 0.92, 22.89], [1.25, 9.38, 24.45], [3.78, 6.88, 25.05], [1.25, 0.41, 25.06], [3.78, 2.99, 25.26], [1.26, 4.66, 26.03], [3.77, 10.45, 25.88], [1.29, 7.06, 28.18], [3.76, 0.69, 27.46], [1.24, 1.98, 28.72], [3.81, 4.72, 28.22], [1.23, 10.83, 28.57], [3.83, 8.58, 28.23], [3.89, 1.93, 47.26], [0.71, 1.82, 47.02], [0.75, 4.85, 46.7], [4.18, 4.76, 46.94], [1.67, 3.48, 46.48], [3.43, 3.29, 46.4], [3.39, 6.49, 46.42], [1.39, 6.31, 46.12], [3.86, 3.23, 44.65], [0.85, 3.35, 44.45], [0.86, 6.48, 44.43], [4.18, 6.62, 44.37], [1.66, 1.67, 43.78], [3.41, 1.82, 43.71], [3.4, 4.92, 43.66], [1.36, 5.08, 43.52], [3.88, 1.98, 42.03], [0.87, 1.82, 41.91], [0.87, 4.92, 41.84], [4.17, 4.76, 41.76], [1.65, 3.53, 41.17], [3.39, 3.37, 41.08], [3.39, 6.47, 41.02], [1.35, 6.31, 40.9], [3.87, 3.21, 39.41], [0.87, 3.37, 39.29], [0.87, 6.47, 39.22], [4.18, 6.62, 39.14], [1.65, 1.67, 38.55], [3.39, 1.82, 38.46], [3.39, 4.92, 38.4], [1.35, 5.08, 38.27], [3.88, 1.98, 36.79], [0.87, 1.82, 36.67], [0.87, 4.92, 36.6], [4.17, 4.76, 36.51], [1.65, 3.53, 35.93], [3.39, 3.37, 35.84], [3.39, 6.47, 35.78], [1.35, 6.31, 35.65], [3.88, 3.22, 34.16], [0.87, 3.4, 34.04], [0.88, 6.46, 33.96], [4.17, 6.6, 33.89], [1.66, 1.67, 33.35], [3.39, 1.81, 33.26], [3.38, 4.93, 33.11], [1.34, 5.06, 32.98], [3.91, 1.94, 31.59], [0.89, 1.77, 31.51], [0.92, 4.95, 31.24], [4.19, 4.79, 31.07], [1.67, 3.48, 30.64], [3.38, 3.29, 30.69], [3.38, 6.64, 30.47], [1.41, 6.32, 30.35], [3.89, 8.12, 47.26], [0.71, 8.01, 47.02], [0.75, 11.04, 46.7], [4.18, 10.95, 46.94], [1.67, 9.67, 46.48], [3.43, 9.48, 46.4], [3.39, 0.3, 46.42], [1.39, 0.12, 46.12], [3.86, 9.42, 44.65], [0.85, 9.54, 44.45], [0.86, 0.29, 44.43], [4.18, 0.43, 44.37], [1.66, 7.86, 43.78], [3.41, 8.02, 43.71], [3.4, 11.11, 43.66], [1.36, 11.27, 43.52], [3.88, 8.17, 42.03], [0.87, 8.01, 41.91], [0.87, 11.11, 41.84], [4.17, 10.96, 41.76], [1.65, 9.72, 41.17], [3.39, 9.56, 41.08], [3.39, 0.28, 41.02], [1.35, 0.12, 40.9], [3.87, 9.41, 39.41], [0.87, 9.57, 39.29], [0.87, 0.27, 39.22], [4.18, 0.43, 39.14], [1.65, 7.86, 38.55], [3.39, 8.02, 38.46], [3.39, 11.11, 38.4], [1.35, 11.27, 38.27], [3.88, 8.17, 36.79], [0.87, 8.01, 36.67], [0.87, 11.11, 36.6], [4.17, 10.96, 36.51], [1.65, 9.72, 35.93], [3.39, 9.56, 35.84], [3.39, 0.28, 35.78], [1.35, 0.12, 35.65], [3.88, 9.41, 34.18], [0.88, 9.56, 34.03], [0.87, 0.27, 34.0], [4.18, 0.42, 33.91], [1.66, 7.85, 33.29], [3.39, 8.02, 33.25], [3.4, 11.11, 33.12], [1.36, 11.28, 33.06], [3.93, 8.21, 31.61], [0.91, 8.03, 31.33], [0.92, 11.2, 31.37], [4.21, 11.0, 31.2], [1.69, 9.79, 30.71], [3.4, 9.56, 30.65], [3.4, 0.27, 30.33], [1.37, 0.17, 30.39]], "largest_force_eV_per_A": 0.054}, "notes_on_the_results": {"warnings": ["The joined cell has next to no gap in r²SCAN, so the offsets depend on how the states there are filled."]}, "run_times": ["structure search with the learned potential PET-MAD and D3 (160 atoms): 749 s on 16 vCPUs (AMD EPYC).", "r²SCAN+rVV10 potentials and edges of a bulk crystal in our DFT code, 2 runs (12 to 16 atoms): 5 to 7 s each on 16 vCPUs (AMD EPYC).", "HSE06 band edges of a bulk crystal in our DFT code, 2 runs (12 to 16 atoms): 12 to 13 s each on 16 vCPUs (AMD EPYC, Intel Xeon).", "r²SCAN+rVV10 relaxation of a slab in our DFT code, 3 runs (48 to 160 atoms): 48 to 407 s each on 16 vCPUs (AMD EPYC).", "r²SCAN+rVV10 single point of a slab in our DFT code, 3 runs (48 to 160 atoms): 41 to 182 s each on 16 vCPUs (AMD EPYC, Intel Xeon)."]}